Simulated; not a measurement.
{"series": "Pairs of N on a site of O with a defect on a site of Mg in rock-salt MgO, at the charge 0", "what_changes": "the partner", "about": "These values are gathered from the members' own records, and the series may have further members that aren't given here. A pair of members is compared in the methods that have both. The methods disagree on it if two put it in opposite orders, each by more than any stated margin, and it's otherwise too close to tell if one is within that margin. Signs are counted likewise. A percentage is null where the mean size is within the margin. Agreement between methods doesn't show that they're right.", "quantities": [{"quantity": "the relaxation volume, in Å³", "methods_and_checks": ["Plane-wave PAW DFT, from supercells' stresses, with each method on its own lattice. Against measurements, and as a share of their mean size, HSE06 missed the volumes of 12 dopants in Si, Ge, GaAs and diamond by 20% on average, the pressure shifts of 16 levels in Si, Ge, GaAs and InP by 19%, and the traceless dipoles of 6 defects in Si and diamond by 26%, with every clear sign right. Most of those levels' shifts are largely the band's own. No other host was checked, and so no oxide or nitride."], "members": [{"member": "Al on a site of Mg", "HSE06": -1.1, "DD-r²SCAN": -0.9, "r²SCAN": -0.9}, {"member": "B on a site of Mg", "HSE06": 3.1, "DD-r²SCAN": 2.9, "r²SCAN": 2.9}, {"member": "Ga on a site of Mg", "HSE06": 1.8, "DD-r²SCAN": 1.7, "r²SCAN": 1.9}, {"member": "Li on a site of Mg", "HSE06": 2.7, "DD-r²SCAN": 2.9, "r²SCAN": 2.4}, {"member": "Na on a site of Mg", "HSE06": 8.3, "DD-r²SCAN": 8.1, "r²SCAN": 7.8}, {"member": "Sc on a site of Mg", "HSE06": 6.8, "DD-r²SCAN": 7.1, "r²SCAN": 6.9}, {"member": "Ti on a site of Mg", "HSE06": 3.9, "DD-r²SCAN": 4.4, "r²SCAN": 4.1}], "agreement": {"margin": 0.7, "all methods": {"on_each_member's_sign": {"agree": 7, "disagree": 0}, "on_each_pair's_order": {"agree": 19, "disagree": 0, "too_close_to_tell": 2}}, "DD-r²SCAN against HSE06": {"on_each_member's_sign": {"agree": 7, "disagree": 0}, "on_each_pair's_order": {"agree": 20, "disagree": 0, "too_close_to_tell": 1}, "mean_difference": 0.1, "mean_absolute_difference_as_percent_of_the_mean_size": 6.1, "mean_absolute_difference_in_changes_between_members_as_percent_of_their_mean_size": 8.6}, "r²SCAN against HSE06": {"on_each_member's_sign": {"agree": 7, "disagree": 0}, "on_each_pair's_order": {"agree": 19, "disagree": 0, "too_close_to_tell": 2}, "mean_difference": -0.0571, "mean_absolute_difference_as_percent_of_the_mean_size": 5.8, "mean_absolute_difference_in_changes_between_members_as_percent_of_their_mean_size": 8.6}}}]}